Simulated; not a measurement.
{"formula": "Rb2LiLuF6", "space_group": "Fm-3m", "property": "orbital make-up of the electronic states", "method": {"name": "r²SCAN, with Löwdin's projections of the states", "program": "our DFT code", "known_error": "In our tests on 61 crystals, our DFT code and VASP agreed within 0.05 eV on a centre and 1 point on a share nine times in ten, but another choice of orbitals often changes a share by 10 to 60% of itself, and typically moves a centre by 0.1 eV, or by 0.3 for an early metal's d and 0.7 for a metal's p."}, "notes": ["Our DFT code projects the states on free atoms' orbitals, made orthogonal by Löwdin's method, and our own script averages over energy, so counts and shares are approximate.", "A shell's centre is the mean energy of the middle 80% of its filled states, over all its element's atoms, and its marks are the means around their 10% and 90% points. Its count includes its share of the bonds, so a formally empty shell has one too.", "What a shell has below the lowest energy that is counted, as in the 2s bands of N, O and F, is left out, so its count can be short.", "Energies are from the valence-band top, and states are counted down to −12 eV, or −17 for Rb 4p. A shell may have gaps between its marks, so its centre is a mean and needn't be a level. Weight in a distant band can pull a mark far out, and the centre too.", "The shares of the highest filled and the lowest empty state are means over any states that are degenerate with them. Those within 0.3 eV can differ, since a flatter band nearby can outweigh that state.", "The d shell of Lu is wide enough to take in part of the neighbours' states, so its weight in the filled states can be too high.", "r²SCAN puts Lu's filled 4f levels too high, so their centre is too shallow, and their share of the highest filled states can be too high.", "These states are calculated without spin–orbit coupling, which would split Lu 4f and Rb 4p.", "The remaining notes are on the crystal's structure and ground state.", "r²SCAN puts Lu's filled 4f levels above fluorine's 2p band, so a fluoride's gap can be too narrow in r²SCAN. In our tests two Lu fluorides' gaps lay 1.2 to 1.3 eV under those with Y in place of Lu, against 0.2 to 0.3 in HSE06.", "The gap of a halide in r²SCAN is typically 25 to 35% too narrow, by our tests."], "caution": "Some of these results are doubtful; see the notes after them.", "structure": {"cell": {"a": 8.466}, "sites": [["Rb", "8c", 0.25, 0.25, 0.25], ["Li", "4a", 0, 0, 0], ["Lu", "4b", 0.5, 0.5, 0.5], ["F", "24e", 0.2485, 0, 0]], "relaxed_in": "r²SCAN", "starting_structure": "a guess, made by putting other elements into another crystal's structure, and relaxing or resizing it with learned potentials"}, "values": {"filled_shells": {"Rb 4p": {"electrons_per_atom": 5.9, "centre_eV": -7.54, "lower_mark_eV": -7.7, "upper_mark_eV": -7.2}, "Lu 5d": {"electrons_per_atom": 1.1, "centre_eV": -2.41, "lower_mark_eV": -5.1, "upper_mark_eV": -1.9}, "Lu 4f": {"electrons_per_atom": 14.0, "centre_eV": -0.34, "lower_mark_eV": -1.3, "upper_mark_eV": 0.0}, "F 2p": {"electrons_per_atom": 5.7, "centre_eV": -1.85, "lower_mark_eV": -2.8, "upper_mark_eV": -0.9}}, "shares_within_0.3_eV_of_the_valence_band_top_percent": {"Lu 4f": 79, "F 2p": 20, "the rest": 1}, "shares_within_0.3_eV_of_the_conduction_band_bottom_percent": {"F 2p": 1, "the rest": 99}, "shares_of_the_highest_filled_state_percent": {"Lu 4f": 73, "F 2p": 27}, "shares_of_the_lowest_empty_state_percent": {"the rest": 100}}, "ground_state": {"method": "r²SCAN", "program": "our DFT code", "energy_above_hull_meV_per_atom": 13, "magnetic_order": "none"}, "notes_on_the_results": {"notes": ["The highest energy at which Rb 4p holds most of the states is −7.35 eV, and the next band begins 4.00 eV above that.", "The rest of the states lies in shells that aren't named, such as most elements' outer s, or in no orbital, as between the atoms. At the conduction-band bottom it is so large that the named shells are a poor description. Most metals' empty p shells aren't projected on, so their neighbours' counts and shares take in part of that weight."]}, "run_times": {"this_property": ["Our DFT code, r²SCAN single point with density of states (10 atoms, 5×5×5 k-mesh, 12×12×12 k-mesh for the density of states): 5 s on 16 vCPUs (Intel Xeon)."]}}